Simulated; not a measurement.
{"property": "segregation of a dopant, solute or vacancy to a planar fault", "host": "RuAl", "host_structure": "B2", "fault": "antiphase boundary on (1 1 0), with a shift of 1/2[1 -1 1]", "guest": "V on a site of Al", "series": ["Guests on sites of Al at the antiphase boundary on (1 1 0), with a shift of 1/2[1 -1 1] in B2 RuAl"], "definition": "A segregation energy is that of the cell with the guest at a site, less that with it at the reference, 11.6 Å from the fault's middle. A negative one means that the fault binds the guest. As the clean fault relaxed, its two sides moved 0.6 Å sideways from the ideal structure's.", "method": "r²SCAN, with plane waves and PAW, in a fixed periodic cell of 132 sites, in which the faults lie 23 Å apart and the guest 8.4 Å from its images. The learned potential PET-MAD, which knows no charge, relaxed 15 starts, with the guest or its neighbours pushed off each site. r²SCAN relaxed every atom, from each ideal site, keeping each start's symmetry. The plane waves faded out smoothly about a cutoff of 450 eV, with Gaussian smearing of 0.2 eV, and energies are taken to zero width. It was relaxed on 3×3×1 k-points, and its energy is on 9×8×2. The DFT code's search for lower electronic states ran on each final structure, on the coarser mesh, and included magnetic ones. PBEsol and RPBE repeated the main sites as single points on r²SCAN's structures, at 360 and 360 eV. The structures were scaled by 0.998 for PBEsol and 1.013 for RPBE, which brings the pure host to that functional's own volume. There is no spin–orbit coupling, and no vibration or temperature. Neighbours are listed out to 3.15 Å, or to 1.22 times the nearest one's distance if that is more.", "known_errors": "These segregation energies haven't been checked against measurements. Wider or longer cells, or denser k-meshes, moved the energies of ten substitutional solutes in nonmagnetic elemental metals by 0.005 eV (5%) on average, and at most by 0.02. Larger cells weren't tried in compounds. A search with three times the starts and no symmetry changed one of 13 cases drawn at random, none of them an interstitial, by over 0.01 eV. That was Ni in TiN, by 0.06, which can leave its site in several directions. A metal's expansion is an estimate, corrected by the finer mesh's stress and a guessed stiffness, and can differ by 0.05 Å from its relaxed structure's.", "segregation_energy_on_the_site_nearest_the_fault's_middle_eV": {"r2SCAN": 0.076, "PBEsol": 0.025, "RPBE": 0.048}, "agreement": "The methods agree on the sign. They span 0.051, or 103% of their mean size.", "lowest_site_near_the_fault": {"height_ang": -5.28, "segregation_energy_eV": {"r2SCAN": 0.017, "PBEsol": 0.015, "RPBE": 0.016}}, "sites": [{"height_ang": -1.13, "segregation_energy_eV": {"r2SCAN": 0.076, "PBEsol": 0.025, "RPBE": 0.048}, "r2SCAN": {"without_the_guest": {"neighbours_ang": "2 Ru at 2.525, 2 Ru at 2.578, 2 Ru at 2.598, 1 Ru at 2.761, 2 Al at 2.876, 1 Al at 2.922, 1 Al at 2.974, 2 Al at 2.983"}, "neighbours_ang": "2 Ru at 2.463, 2 Ru at 2.532, 2 Ru at 2.581, 1 Ru at 2.850, 1 Al at 2.871, 1 Al at 2.879, 1 Al at 2.913, 1 Al at 2.983, 2 Al at 2.995", "move_off_the_site_ang": 0.06, "bader_charge_e": 1.13, "segregation_on_the_coarser_mesh_eV": 0.109}}, {"height_ang": -3.19, "segregation_energy_eV": {"r2SCAN": 0.157, "PBEsol": 0.144, "RPBE": 0.135}, "r2SCAN": {"without_the_guest": {"neighbours_ang": "2 Ru at 2.574, 4 Ru at 2.583, 2 Ru at 2.670, 1 Al at 2.922, 1 Al at 2.965, 2 Al at 2.976, 2 Al at 2.983"}, "neighbours_ang": "2 Ru at 2.486, 4 Ru at 2.569, 1 Ru at 2.733, 1 Ru at 2.741, 2 Al at 2.931, 2 Al at 2.987, 1 Al at 2.993, 1 Al at 3.032", "move_off_the_site_ang": 0.09, "segregation_on_the_coarser_mesh_eV": 0.178}}, {"height_ang": -5.28, "segregation_energy_eV": {"r2SCAN": 0.017, "PBEsol": 0.015, "RPBE": 0.016}, "r2SCAN": {"without_the_guest": {"neighbours_ang": "4 Ru at 2.583, 4 Ru at 2.588, 1 Al at 2.965, 2 Al at 2.979, 3 Al at 2.984"}, "neighbours_ang": "2 Ru at 2.553, 3 Ru at 2.565, 1 Ru at 2.569, 2 Ru at 2.598, 2 Al at 2.974, 2 Al at 2.984, 1 Al at 2.993, 1 Al at 2.999", "move_off_the_site_ang": 0.03, "segregation_on_the_coarser_mesh_eV": 0.01}}, {"height_ang": -9.5, "segregation_energy_eV": {"r2SCAN": 0.0}, "r2SCAN": {"without_the_guest": {"neighbours_ang": "8 Ru at 2.583, 4 Al at 2.983, 2 Al at 2.987"}, "neighbours_ang": "5 Ru at 2.566, 3 Ru at 2.570, 2 Al at 2.985, 4 Al at 2.990", "move_off_the_site_ang": 0.0, "segregation_on_the_coarser_mesh_eV": -0.003}}, {"height_ang": -11.61, "role": "the reference", "stands_at_eV": 0.0, "r2SCAN": {"without_the_guest": {"neighbours_ang": "8 Ru at 2.584, 6 Al at 2.982"}, "neighbours_ang": "2 Ru at 2.564, 6 Ru at 2.569, 4 Al at 2.986, 2 Al at 2.989", "move_off_the_site_ang": 0.0}}], "relaxation_volume_at_the_reference_from_the_cell's_pressure_r2SCAN_ang3": -0.1, "clean_fault_r2SCAN": {"energy_mJ_per_m2": 610, "expansion_along_the_normal_ang": 0.17, "volume_for_each_site_ang3": 13.37}, "perfect_crystal_r2SCAN": {"space_group": "Pm-3m (221)", "unstrained_cell_to_which_the_indices_refer": {"a_ang": 2.983, "b_ang": 2.983, "c_ang": 2.983, "alpha": 90.0, "beta": 90.0, "gamma": 90.0}, "bulk_modulus_at_fixed_shape_and_sites_GPa": 220}, "structures_r2SCAN": {"about": "The atoms are those nearest the guest, in Å from it, with z along the fault's normal.", "cell_ang": [[0.0, 8.438, 0.0], [-8.95, 0.0, 0.0], [-1.492, 0.559, 23.374]], "at_a_height_of_-1.13_ang": ["V 0.000 0.000 0.000", "Ru 1.468 -0.055 -1.974", "Ru -1.475 -0.056 -1.974", "Ru 1.484 2.044 0.162", "Ru -1.484 2.045 0.163", "Ru 1.471 -2.110 0.196", "Ru -1.476 -2.110 0.196", "Ru -0.008 -1.663 2.314", "Al 1.474 0.419 2.428", "Al -1.490 0.419 2.427", "Al -0.004 2.070 -2.050", "Al -0.004 -2.189 -2.026", "Al 2.993 -0.028 0.049", "Al -2.995 -0.026 0.050", "Ru -0.008 2.541 2.269", "Ru 2.978 -1.672 2.293", "Ru -2.996 -1.672 2.292", "Al -0.003 -0.057 -4.131", "Al 2.994 2.049 -2.041", "Al -2.998 2.048 -2.040", "Al -0.001 4.202 0.050", "Al 2.982 -2.170 -2.028", "Al -2.988 -2.170 -2.028", "Ru -0.007 0.458 4.481", "Ru 2.964 2.555 2.268", "Ru -2.983 2.555 2.267", "Al 1.476 -3.785 2.447", "Al -1.494 -3.785 2.448"], "at_the_reference": ["V 0.000 0.000 0.000", "Ru -1.480 -0.002 2.094", "Ru 1.480 0.002 -2.094", "Ru 1.484 -2.096 -0.001", "Ru 1.484 2.096 0.001", "Ru -1.484 -2.096 -0.001", "Ru -1.484 2.096 0.001", "Ru 1.486 -0.002 2.096", "Ru -1.486 0.002 -2.096", "Al 2.984 0.000 0.001", "Al -2.984 0.000 -0.001", "Al -0.002 -2.116 -2.110", "Al 0.002 2.116 2.110", "Al 0.002 -2.119 2.109", "Al -0.002 2.119 -2.109", "Al 0.000 4.219 0.000", "Al 2.985 -2.109 -2.108", "Al 2.983 2.112 -2.108", "Al -2.983 -2.112 2.108", "Al -2.985 2.109 2.108", "Al 0.002 -0.001 4.221", "Al -0.002 0.001 -4.221", "Al 2.988 -2.112 2.107", "Al 2.989 2.109 2.108", "Al -2.989 -2.109 -2.108", "Al -2.988 2.112 -2.107"]}, "run_times": ["r²SCAN relaxation of the perfect crystal, in the DFT code (2 atoms): 15 s on 8 vCPUs (AMD EPYC).", "a search of a boundary's structures on the learned potential PET-MAD (22 atoms): 35 s on 16 vCPUs (Intel Xeon).", "r²SCAN relaxation of a fault, with single points of it and of the perfect crystal, in the DFT code (22 atoms): 581 s on 16 vCPUs (AMD EPYC).", "a search of a guest's sites and forms on the learned potential PET-MAD (132 atoms): 45 s on 16 vCPUs (AMD EPYC).", "r²SCAN runs of the wide cell without a guest, in the DFT code, 2 runs (132 atoms): 282 to 456 s each on 16 vCPUs (AMD EPYC).", "r²SCAN relaxation and single point of a guest at one site, in the DFT code (132 atoms): 982 s on 32 vCPUs (AMD EPYC).", "r²SCAN relaxation and single point of a guest at one site, in the DFT code, 5 runs (132 atoms): 695 to 1,313 s each on 16 vCPUs (AMD EPYC, Intel Xeon).", "PBEsol search for the perfect crystal's volume, in the DFT code (2 atoms): 6 s on 8 vCPUs (AMD EPYC).", "PBEsol single points on r²SCAN's structures, in the DFT code, 4 runs (132 atoms): 466 to 1,667 s each on 16 vCPUs (AMD EPYC, Intel Xeon).", "RPBE search for the perfect crystal's volume, in the DFT code (2 atoms): 9 s on 8 vCPUs (AMD EPYC).", "RPBE single points on r²SCAN's structures, in the DFT code, 4 runs (132 atoms): 672 to 1,299 s each on 16 vCPUs (Intel Xeon)."]}